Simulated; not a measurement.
{"property": "nucleation of a metal on a surface: a small cluster, flat against heaped", "metal": "Ta", "atoms": 6, "substrate": "Ir(111)", "series": ["Ta clusters on Ir(111), by the number of atoms", "Clusters of 6 atoms on Ir(111), by the metal", "Clusters of 6 Ta atoms, by the substrate"], "slab": "The slab was cut from the bulk crystal, and its lowest 32 atoms are held. Its cell has 64 atoms.", "method": "Plane-wave PAW DFT, with a dipole correction, a 3×3 k-mesh and 0.15 eV of Gaussian smearing, from which the energies are extrapolated to none. r²SCAN+rVV10 (cutoff 570 eV) chose the structures. RPBE (420 eV) and PBEsol (420 eV) relaxed those again wherever they give a value, with no wider search. Each of these has its own lattice constant. In the DFT code each final energy had a search for lower electronic states with collinear spins, which doesn't try every magnetic order. There is no spin–orbit, zero-point or thermal term, and no vibrations were calculated. The free atom is in each method's lowest state, which needn't be the real atom's.", "search": "The learned potentials PET-MAD-S v1.6.0 and PET-OMat-S v1.0.0 (with D3) relaxed 200 random, grown and altered starts, and any that split or came within 4.3 Å of its periodic image was dropped. r²SCAN+rVV10 at 450 eV on a 2×2 k-mesh shifted off Γ began to relax 14 of their low structures, and went on with 4, of which 2 had the full settings. A potential also chose some of the relaxations' steps, but every structure here ends on DFT's own forces (at most 0.06 eV/Å, or 0.08 in the other relaxed methods).", "definitions": "A cluster is heaped if an atom sits on top of others, or stands over 1.2 Å above one and clearly further from the slab, so an upright one counts. Any other is called flat, and can be tilted, puckered or even three-dimensional. Either may be a saddle. One under which a bond of the slab has parted counts apart, as reacted. Reactions, alloying and defects weren't searched for. But for their difference, the energies are of the lower of flat and heaped, and a positive binding is a gain.", "known_errors": "This method missed our own marks against measurements. In r²SCAN+rVV10, dimers' binding on metals had a median error of 47% (0.09 eV; always guessing the measured median gives 34%), too strong in 6 of 14, with the right sign in 10 of 11 changes over 0.1 eV. Lone atoms' binding, nearly all on metals, had a median error of 26% (0.53 eV; always guessing the measured median gives 15%), too strong in 21 of 26, with the right sign in 48 of 62 changes over 0.1 eV. Whether the flat cluster of six is the lower gave the observed wetting in 50 of 59 pairs, and wrongly said 'wets' in 9 and 'does not wet' in 0, while guessing that metals alone are wetted gets 50. No nitride, silica or passivated face was among these. A search of twice the effort from another seed, on 25 random pairs of this sort, ended over 0.1 eV lower for 8 of 129 structures and as much higher for 1 (by at most 1.2 eV, or 11% of that one's binding against free atoms). It found 6 forms that the first hadn't, and missed 3. With a denser mesh (and a metal one layer thicker) or a wider sheet, the binding per atom of 12 clusters of four against free atoms moved by at most 0.09 eV (2%). Heaped less flat moved by at most 0.11 eV (10% of its mean size), but for one case whose new search missed the lowest heap, by 2.0 eV.", "doubts": ["Some of these results are doubtful; see the notes after them."], "energies_eV": {"heaped less flat, for the whole cluster (positive if flat is lower)": {"r²SCAN+rVV10": 0.77, "RPBE": 0.66, "PBEsol": 0.71}, "binding per atom, against lone adatoms": {"r²SCAN+rVV10": -0.27, "RPBE": -0.27, "PBEsol": -0.22}, "binding of the last atom, against a lone adatom": {"r²SCAN+rVV10": -0.12, "RPBE": -0.1, "PBEsol": -0.02}, "energy per atom over the bulk metal": {"r²SCAN+rVV10": 0.24, "RPBE": 0.3, "PBEsol": 0.34}, "binding per atom, against free atoms": {"r²SCAN+rVV10": 8.06, "RPBE": 7.17, "PBEsol": 8.59}, "binding against two clusters, of 4 and 2 atoms": {"r²SCAN+rVV10": 0.3, "RPBE": 0.33, "PBEsol": 0.62}, "binding against two clusters, of 3 and 3 atoms": {"r²SCAN+rVV10": 0.42, "RPBE": 0.55, "PBEsol": 0.81}}, "agreement_on_the_sign": {"heaped less flat, for the whole cluster (positive if flat is lower)": "all 3 methods agree", "binding per atom, against lone adatoms": "all 3 methods agree"}, "structures_in_r²SCAN+rVV10": {"surface_cell_ang": [[10.84, 0.0], [5.42, 9.39]], "flat": {"shape": "planar", "raised_atoms": 0, "distances_between_neighbours_ang": [2.74, 2.74, 2.74, 2.85, 2.85, 2.85, 2.85, 2.85, 2.85], "each_atom's_nearest_in_the_slab_ang": ["Ir 2.65, Ir 2.68, Ir 2.68", "Ir 2.65, Ir 2.68, Ir 2.68", "Ir 2.65, Ir 2.68, Ir 2.68", "Ir 2.44, Ir 2.49, Ir 2.49", "Ir 2.44, Ir 2.49, Ir 2.49", "Ir 2.44, Ir 2.49, Ir 2.49"], "heights_over_the_clean_slab's_highest_atom_but_H_ang": [2.31, 2.31, 2.31, 1.98, 1.98, 1.98], "largest_move_of_a_slab_atom_but_H_ang": 0.18, "bader_charge_e": 4.48, "atoms'_Hirshfeld_moments_muB": [0.6, 0.6, 0.6, 0.5, 0.5, 0.5], "moment_of_the_cell_muB": 3.4, "work_function_eV": 3.79, "binding_within_the_cluster_lifted_off_and_frozen_eV": 19.51, "binding_of_that_frozen_cluster_to_the_slab_eV": 28.88, "distance_to_its_periodic_image_ang": 5.2, "atoms_from_its_middle_ang": ["Ta 1.37 -0.79 0.17", "Ta -1.37 -0.79 0.17", "Ta 0.00 1.58 0.17", "Ta 2.83 1.64 -0.17", "Ta -2.83 1.63 -0.17", "Ta 0.00 -3.27 -0.17"], "nearest_slab_atoms_ang": ["Ir 4.13 2.38 -2.10", "Ir -4.12 2.38 -2.10", "Ir 0.00 -4.76 -2.10", "Ir -1.41 -2.36 -2.00", "Ir 1.34 2.41 -2.00", "Ir -2.75 -0.05 -2.00", "Ir 2.75 -0.04 -2.00", "Ir 1.42 -2.36 -2.00", "Ir -1.34 2.41 -2.00", "Ir 0.00 0.00 -1.96"]}, "heaped": {"shape": "three-dimensional", "raised_atoms": 1, "distances_between_neighbours_ang": [2.59, 2.69, 2.69, 2.82, 2.82, 2.92, 2.92, 2.93, 2.93, 2.95], "each_atom's_nearest_in_the_slab_ang": ["Ir 2.46, Ir 2.59, Ir 2.61", "Ir 3.09", "Ir 2.46, Ir 2.58, Ir 2.61", "Ir 2.53, Ir 2.64, Ir 2.64", "Ir 2.46, Ir 2.55, Ir 2.60", "Ir 2.46, Ir 2.55, Ir 2.60"], "heights_over_the_clean_slab's_highest_atom_but_H_ang": [2.07, 3.19, 2.07, 2.13, 2.1, 2.09], "largest_move_of_a_slab_atom_but_H_ang": 0.23, "bader_charge_e": 4.12, "atoms'_Hirshfeld_moments_muB": [0.0, 0.0, 0.0, 0.0, 0.0, 0.0], "moment_of_the_cell_muB": 0.0, "work_function_eV": 3.69, "binding_within_the_cluster_lifted_off_and_frozen_eV": 21.33, "binding_of_that_frozen_cluster_to_the_slab_eV": 26.28, "distance_to_its_periodic_image_ang": 5.9, "atoms_from_its_middle_ang": ["Ta -1.92 1.74 -0.20", "Ta 0.00 0.00 0.91", "Ta 0.55 -2.53 -0.21", "Ta -2.05 -1.18 -0.14", "Ta 0.97 2.26 -0.18", "Ta 2.44 -0.29 -0.18"], "nearest_slab_atoms_ang": ["Ir 3.59 0.49 -2.21", "Ir -0.63 -1.88 -2.26", "Ir 2.22 2.87 -2.20", "Ir -1.95 0.39 -2.26", "Ir -3.32 -1.92 -2.20", "Ir -0.58 2.84 -2.12", "Ir 2.17 -1.93 -2.12", "Ir 0.79 0.45 -2.04", "Ir -3.31 2.81 -2.14", "Ir 0.78 -4.27 -2.14"]}}, "lone_adatom": {"binding_against_the_free_atom_eV": {"r²SCAN+rVV10": 8.33, "RPBE": 7.45, "PBEsol": 8.81}, "in_r²SCAN+rVV10": {"each_atom's_nearest_in_the_slab_ang": ["Ir 2.39, Ir 2.39, Ir 2.39"], "heights_over_the_clean_slab's_highest_atom_but_H_ang": [1.81], "largest_move_of_a_slab_atom_but_H_ang": 0.15, "bader_charge_e": 1.23, "atoms'_Hirshfeld_moments_muB": [0.0], "moment_of_the_cell_muB": 0.0, "work_function_eV": 4.38}}, "free_atom's_unpaired_electrons": {"r²SCAN+rVV10": 3.0, "RPBE": 3.0, "PBEsol": 3.0}, "bulk_metal_cohesive_energy_eV": {"r²SCAN+rVV10": 8.3, "RPBE": 7.48, "PBEsol": 8.93}, "clean_slab_in_r²SCAN+rVV10": {"work_function_eV": 5.57}, "other_runs": "Those of the lone adatom, the clean slab and the other references are in this pair's record of two atoms, and each smaller cluster's in its own.", "notes_on_the_results": {"doubts": ["With 6 Ta a learned potential gave a lower structure that came too near its periodic image, such as an endless chain, so a larger cell may hold a lower and longer shape.", "With 4 Ta a reacted structure lies lower in r²SCAN+rVV10, so the intact ones that the energies use are only metastable.", "The program questioned the state or energy of the heaped cluster of 5 in r²SCAN+rVV10 (unconfirmed_state) and the flat cluster in r²SCAN+rVV10 (unconfirmed_state)."]}, "run_times": ["search for a cluster's structures on the learned potential PET-MAD-S v1.6.0 (70 atoms): 437 s on 8 vCPUs (Intel Xeon).", "search for a cluster's structures on the learned potential PET-OMat-S v1.0.0 (70 atoms): 354 s on 8 vCPUs (AMD EPYC).", "r²SCAN+rVV10 points of a first look at a cluster (first steps chosen on PET-MAD-S v1.6.0, corrected to them), in the DFT code, 8 runs (70 atoms): 143 to 429 s each on 8 vCPUs (AMD EPYC, AMD EPYC 9755, Intel Xeon).", "r²SCAN+rVV10 points of a first look at a cluster (first steps chosen on PET-OMat-S v1.0.0, corrected to them), in the DFT code, 6 runs (70 atoms): 114 to 418 s each on 8 vCPUs (AMD EPYC, AMD EPYC 9755, Intel Xeon).", "r²SCAN+rVV10 points that relax a cluster (first steps chosen on PET-MAD-S v1.6.0, corrected to them), in the DFT code, 2 runs (70 atoms): 245 to 250 s each on 8 vCPUs (Intel Xeon).", "r²SCAN+rVV10 points that relax a cluster, with the search for lower states (first steps chosen on PET-OMat-S v1.0.0, corrected to them), in the DFT code, 2 runs (70 atoms): 2,732 to 7,162 s each on 16 vCPUs (Intel Xeon, Intel Xeon 6975P-C).", "RPBE points that relax a cluster, with the search for lower states (first steps chosen on PET-OMat-S v1.0.0, corrected to them), in the DFT code, 2 runs (70 atoms): 482 to 862 s each on 16 vCPUs (Intel Xeon).", "PBEsol points that relax a cluster, with the search for lower states (first steps chosen on PET-OMat-S v1.0.0, corrected to them), in the DFT code, 2 runs (70 atoms): 369 to 729 s each on 16 vCPUs (Intel Xeon).", "r²SCAN+rVV10 single points of a cluster lifted off its slab, with the search for lower states, in the DFT code, 2 runs (6 atoms): 955 to 1,447 s each on 8 vCPUs (AMD EPYC, Intel Xeon)."]}